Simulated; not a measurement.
{"formula": "InOAt", "space_group": "Pmmn", "property": "band gap", "method": {"name": "HSE06, without phonons or spin–orbit coupling, but for the values that name the coupling", "program": "dft", "known_error": "We have no test against measurement on compounds of Po or At, and in our tests on 56 of Tl, Pb or Bi, HSE06 without spin–orbit coupling missed the measured gap by 0.5 eV on average, and was usually too wide."}, "notes": ["HSE06's band edges were sought on its k-mesh, at points where the ground state's bands lie at or near their edges, and where its own levels pointed to a narrower gap. So a place that symmetry doesn't fix is usually taken from those bands, and is only rough.", "The change that spin–orbit coupling makes to the gap is from HSE06 made self-consistent with it.", "The gap with the coupling is the one to compare with measurement.", "In our tests on 16 gaps under 4 eV, HSE06 with the coupling was 0.2 eV narrower than measured on average, and it can be 1 eV narrower in an ionic crystal.", "Coordinates of k are in the reciprocal axes of the conventional cell.", "The remaining notes are on the crystal's structure and ground state.", "Nearly all the compounds of At from which the hull is built are copies of like elements' compounds, so a missing competing phase is likelier than usual.", "Spin–orbit coupling, left out unless a result names it, is strong in At. In our r²SCAN tests it raised four astatides' formation energies by 0.2 eV per At atom, lowered KAtF₄'s by as much, and narrowed the astatides' gaps by up to 0.9 eV.", "The ground state's two gaps alone don't show whether spin–orbit coupling has inverted the bands."], "caution": "Some of these results are doubtful; see the notes after them.", "structure": {"origin_choice": 2, "cell": {"a": 3.88, "b": 4.052, "c": 9.605}, "sites": [["In", "2a", 0.25, 0.25, 0.1002], ["O", "2b", 0.25, 0.75, 0.0253], ["At", "2b", 0.25, 0.75, 0.6662]], "relaxed_in": "r²SCAN+rVV10", "starting_structure": "a guess, made by putting other elements into another crystal's structure, with its cell estimated from like compounds, by learned potentials and a fit to DFT's volumes"}, "values": {"band_gap_eV": 1.0, "gap_type": "indirect", "valence_top_at": "near k = (0.41, 0, 0.5)", "conduction_bottom_at": "Γ", "least_direct_gap_eV": 1.35, "least_direct_gap_at": "Γ", "band_gap_with_spin_orbit_eV": 0.41, "least_direct_gap_with_spin_orbit_eV": 0.56}, "ground_state": {"method": "r²SCAN+rVV10", "program": "dft", "energy_above_hull_meV_per_atom": 62, "band_gap_eV": 0.55, "band_gap_with_spin_orbit_eV": 0.11, "magnetic_order": "none"}, "notes_on_the_results": {"notes": ["In so narrow a gap the coupling may have inverted the bands, which this calculation doesn't check."]}, "run_times": {"this_property": ["HSE06 single point with band energies (6 atoms, 147 k-points, bands at 7 k-points): 17 s on 16 vCPUs (AMD EPYC).", "HSE06+SOC single point with band energies, 2 runs (6 atoms, 147 k-points): 4.7 min (bands at 2 k-points) and 9.4 min (bands at 7 k-points) on 16 vCPUs (AMD EPYC).", "Together these used 3.8 vCPU-hours."]}}